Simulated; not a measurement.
{"formula": "La8Si5Sb", "space_group": "I-4", "property": "Bader charges", "method": {"name": "r²SCAN, with Bader's analysis of the density", "program": "our DFT code", "known_error": "In our tests on over 100 crystals, our DFT code's and VASP's mean charges of an element differed by 0.01 e in the median, and by about 0.3 e at most, in perchlorates, where our DFT code's match a calculation with all the electrons."}, "notes": ["A Bader charge is not an oxidation state: in a salt it's usually smaller, and in an alloy it also counts how the atoms share the space.", "Our own script averages the atoms' charges, and gives any maximum of the density on a bond between two like atoms of a non-metal or metalloid to those atoms.", "Electrons between the atoms, as in an electride, count as an atom's unless the density has a maximum there.", "The values leave out spin–orbit coupling."], "values": {"mean_charges_e": {"La": 1.38, "Si": -1.88, "Sb": -1.67}, "mean_basin_volumes_Å3": {"La": 24.9, "Si": 35.4, "Sb": 40.6}}, "structure": {"cell": {"a": 9.427, "c": 9.383}, "sites": [["La", "8g", 0.0657, 0.3134, 0.9373], ["La", "8g", 0.0695, 0.1723, 0.3115], ["Si", "2a", 0, 0, 0], ["Si", "8g", 0.1263, 0.2492, 0.6242], ["Sb", "2c", 0, 0.5, 0.25]], "relaxed_in": "r²SCAN", "starting_structure": "a guess, made by putting other elements into another crystal's structure, and relaxing or resizing it with learned potentials"}, "ground_state": {"method": "r²SCAN", "program": "our DFT code", "energy_above_hull_meV_per_atom": 4, "magnetic_order": "none"}, "run_times": {"this_property": ["Our DFT code, r²SCAN single point with Bader charges (14 atoms, 6×6×6 k-mesh): 21 s on 16 vCPUs (AMD EPYC)."]}}